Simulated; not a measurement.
{"formula": "Zr3Mn2Au", "space_group": "P4/mmm", "property": "plasma frequency and Fermi velocity", "method": {"name": "r²SCAN", "program": "The DFT code and BoltzTraP2 26.3.1", "known_error": "In our tests on 28 metals, its plasma frequencies missed the measured ones by 13% in the median and were mostly too high, most of all in the magnets Fe and FeSn, at 1.7 and 2.6 times the measured."}, "notes": ["BoltzTraP2 interpolated the bands from 180 irreducible k-points. The sums over the Fermi surface are at 300 K, without spin–orbit coupling. The plasma frequency is Drude's, unscreened. All electrons are taken to have one mean free path λ, which isn't calculated. Correlations that make electrons heavier are left out.", "These are the figures of the magnetic order that is given, and can change much with that order.", "The remaining notes are on the crystal's structure and ground state.", "r²SCAN can give a metal moments that are too large, or that the real one lacks, and can choose the wrong order.", "r²SCAN's large moments on Mn made several metals' volumes over 5% too large in our tests."], "caution": "The crystal's structure or ground state is in some doubt; see the notes after the results.", "structure": {"cell": {"a": 3.145, "c": 11.689}, "sites": [["Zr", "1a", 0, 0, 0], ["Zr", "2g", 0, 0, 0.328], ["Mn", "2h", 0.5, 0.5, 0.1654], ["Au", "1d", 0.5, 0.5, 0.5]], "relaxed_in": "r²SCAN", "starting_structure": "a guess, made by putting other elements into a known structure and scaling its cell"}, "values": {"plasma_frequency_eV": 4.76, "rms_fermi_velocity_1e5_m_per_s": 4.92, "resistivity_times_mean_free_path_1e-16_ohm_m2": 11.3, "lowest_plasma_frequency_eV": 4.29, "highest_plasma_frequency_eV": 4.97, "resistivity_times_mean_free_path_along_best_axis_1e-16_ohm_m2": 10.1, "resistivity_times_mean_free_path_along_worst_axis_1e-16_ohm_m2": 15.0, "spin_polarisation_of_current_percent": 30}, "ground_state": {"method": "r²SCAN", "program": "dft", "energy_above_hull_meV_per_atom": 96, "magnetic_order": "ferrimagnetic"}, "notes_on_the_results": {"notes": ["The plasma frequency is 4.97 eV in the ab plane and 4.29 along c, with a root mean square of 4.76.", "The resistivity times λ is 10.1 × 10⁻¹⁶ Ω m² in the ab plane and 15.0 along c, with a harmonic mean of 11.3.", "The mean plasma frequency is 3.83 eV for the majority spin and 2.82 eV for the minority spin, which add in squares. In these sums the two spins have 0.33 and 0.36 states per eV and atom, with root-mean-square velocities of 5.70 and 4.06 × 10⁵ m/s. With one relaxation time, the current's spin polarisation is 30%, in favour of the majority spin.", "The remaining notes are on the crystal's structure and ground state.", "The crystal's relaxation moved far from the starting structure."]}, "run_times": {"this_property": ["r²SCAN single point with band energies, 3 runs (6 atoms, 968 k-points, spin-polarised): from 14 s (bands at 84 k-points) to 22 s (bands at 320 k-points) on 16 vCPUs (AMD EPYC), summing to 51 s.", "BoltzTraP2, band interpolation and Boltzmann transport, 2 runs (6 atoms, 12 bands): 14 s (180 irreducible k-points) and 16 s (84 irreducible k-points) on 4 vCPUs (AMD EPYC).", "Together these used 16 vCPU-minutes."]}}